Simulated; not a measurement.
{"series": "Al clusters on bare TaC(100)", "what_changes": "the number of atoms", "about": "These values are gathered from the members' own records, and the series may have further members that aren't given here. A pair of members is compared in the methods that have both. The methods disagree on it if two put it in opposite orders, each by more than any stated margin, and it's otherwise too close to tell if one is within that margin. Signs are counted likewise. A percentage is null where the mean size is within the margin. Agreement between methods doesn't show that they're right.", "quantities": [{"quantity": "binding of the last atom, against a lone adatom, in eV", "methods_and_checks": ["Slab DFT in our DFT code, on the lowest flat and heaped clusters that a search with learned potentials and DFT found. Each semilocal method relaxed those, and any hybrid's or VASP's values are single points. A positive binding is a gain. One that breaks or much stretches a bond of the slab counts as reacted, and is used only where no other was found, or where most clusters react. A cluster is heaped if an atom sits on top of others, or stands over 1.2 Å above one and clearly further from the slab, so an upright one counts. Any other is called flat, and can be tilted, puckered or even three-dimensional. Either may be a saddle. This method missed our own marks against measurements. In r²SCAN+rVV10, dimers' binding on metals had a median error of 47% (0.09 eV; always guessing the measured median gives 34%), too strong in 6 of 14, with the right sign in 10 of 11 changes over 0.1 eV. Lone atoms' binding, nearly all on metals, had a median error of 26% (0.53 eV; always guessing the measured median gives 15%), too strong in 21 of 26, with the right sign in 48 of 62 changes over 0.1 eV. Whether the flat cluster of six is the lower gave the observed wetting in 50 of 59 pairs, and wrongly said 'wets' in 9 and 'does not wet' in 0, while guessing that metals alone are wetted gets 50. No nitride, silica or passivated face was among these. The search can miss a form's lowest cluster, and the slab, its mesh or a sheet's cell can be too small. A search of twice the effort from another seed, on 25 random pairs whose surface mostly stays intact, ended over 0.1 eV lower for 8 of 129 structures and as much higher for 1 (by at most 1.2 eV, or 11% of that one's binding against free atoms). It found 6 forms that the first hadn't, and missed 3. With a denser mesh (and a metal one layer thicker) or a wider sheet, the binding per atom of 12 clusters of four against free atoms moved by at most 0.09 eV (2%). Heaped less flat moved by at most 0.11 eV (10% of its mean size), but for one case whose new search missed the lowest heap, by 2.0 eV."], "members": [{"member": "2 atoms", "r²SCAN+rVV10": 0.53, "RPBE": 0.54, "PBEsol": 0.54}, {"member": "3 atoms", "r²SCAN+rVV10": 0.27, "RPBE": 0.3, "PBEsol": 0.31}, {"member": "4 atoms", "r²SCAN+rVV10": 0.49, "RPBE": 0.52, "PBEsol": 0.56}, {"member": "5 atoms", "note": "Its own record lists doubts.", "r²SCAN+rVV10": 0.16, "RPBE": 0.32, "PBEsol": 0.22}, {"member": "6 atoms", "note": "Its own record lists doubts.", "r²SCAN+rVV10": 0.47, "RPBE": 0.38, "PBEsol": 0.55}], "agreement": {"margin": 0.05, "all methods": {"on_each_member's_sign": {"agree": 5, "disagree": 0}, "on_each_pair's_order": {"agree": 6, "disagree": 0, "too_close_to_tell": 4}}, "RPBE against r²SCAN+rVV10": {"on_each_member's_sign": {"agree": 5, "disagree": 0}, "on_each_pair's_order": {"agree": 7, "disagree": 0, "too_close_to_tell": 3}, "mean_difference": 0.028, "mean_absolute_difference_as_percent_of_the_mean_size": 16.7, "mean_absolute_difference_in_changes_between_members_as_percent_of_their_mean_size": 54.2}, "PBEsol against r²SCAN+rVV10": {"on_each_member's_sign": {"agree": 5, "disagree": 0}, "on_each_pair's_order": {"agree": 7, "disagree": 0, "too_close_to_tell": 3}, "mean_difference": 0.052, "mean_absolute_difference_as_percent_of_the_mean_size": 13.5, "mean_absolute_difference_in_changes_between_members_as_percent_of_their_mean_size": 17.7}}}, {"quantity": "energy per atom over the bulk metal, in eV", "methods_and_checks": ["Slab DFT in our DFT code, on the lowest flat and heaped clusters that a search with learned potentials and DFT found. Each semilocal method relaxed those, and any hybrid's or VASP's values are single points. A positive binding is a gain. One that breaks or much stretches a bond of the slab counts as reacted, and is used only where no other was found, or where most clusters react. A cluster is heaped if an atom sits on top of others, or stands over 1.2 Å above one and clearly further from the slab, so an upright one counts. Any other is called flat, and can be tilted, puckered or even three-dimensional. Either may be a saddle. This method missed our own marks against measurements. In r²SCAN+rVV10, dimers' binding on metals had a median error of 47% (0.09 eV; always guessing the measured median gives 34%), too strong in 6 of 14, with the right sign in 10 of 11 changes over 0.1 eV. Lone atoms' binding, nearly all on metals, had a median error of 26% (0.53 eV; always guessing the measured median gives 15%), too strong in 21 of 26, with the right sign in 48 of 62 changes over 0.1 eV. Whether the flat cluster of six is the lower gave the observed wetting in 50 of 59 pairs, and wrongly said 'wets' in 9 and 'does not wet' in 0, while guessing that metals alone are wetted gets 50. No nitride, silica or passivated face was among these. The search can miss a form's lowest cluster, and the slab, its mesh or a sheet's cell can be too small. A search of twice the effort from another seed, on 25 random pairs whose surface mostly stays intact, ended over 0.1 eV lower for 8 of 129 structures and as much higher for 1 (by at most 1.2 eV, or 11% of that one's binding against free atoms). It found 6 forms that the first hadn't, and missed 3. With a denser mesh (and a metal one layer thicker) or a wider sheet, the binding per atom of 12 clusters of four against free atoms moved by at most 0.09 eV (2%). Heaped less flat moved by at most 0.11 eV (10% of its mean size), but for one case whose new search missed the lowest heap, by 2.0 eV."], "members": [{"member": "2 atoms", "r²SCAN+rVV10": 0.12, "RPBE": 0.24, "PBEsol": 0.16}, {"member": "3 atoms", "r²SCAN+rVV10": 0.12, "RPBE": 0.23, "PBEsol": 0.15}, {"member": "4 atoms", "r²SCAN+rVV10": 0.07, "RPBE": 0.17, "PBEsol": 0.08}, {"member": "5 atoms", "note": "Its own record lists doubts.", "r²SCAN+rVV10": 0.1, "RPBE": 0.17, "PBEsol": 0.11}, {"member": "6 atoms", "note": "Its own record lists doubts.", "r²SCAN+rVV10": 0.07, "RPBE": 0.16, "PBEsol": 0.07}], "agreement": {"margin": 0.04, "all methods": {"on_each_member's_sign": {"agree": 5, "disagree": 0}, "on_each_pair's_order": {"agree": 4, "disagree": 0, "too_close_to_tell": 6}}, "RPBE against r²SCAN+rVV10": {"on_each_member's_sign": {"agree": 5, "disagree": 0}, "on_each_pair's_order": {"agree": 4, "disagree": 0, "too_close_to_tell": 6}, "mean_difference": 0.098, "mean_absolute_difference_as_percent_of_the_mean_size": 102.1, "mean_absolute_difference_in_changes_between_members_as_percent_of_their_mean_size": null}, "PBEsol against r²SCAN+rVV10": {"on_each_member's_sign": {"agree": 5, "disagree": 0}, "on_each_pair's_order": {"agree": 4, "disagree": 0, "too_close_to_tell": 6}, "mean_difference": 0.018, "mean_absolute_difference_as_percent_of_the_mean_size": 18.7, "mean_absolute_difference_in_changes_between_members_as_percent_of_their_mean_size": null}}}, {"quantity": "heaped less flat, for the whole cluster (positive if flat is lower), in eV", "methods_and_checks": ["Slab DFT in our DFT code, on the lowest flat and heaped clusters that a search with learned potentials and DFT found. Each semilocal method relaxed those, and any hybrid's or VASP's values are single points. A positive binding is a gain. One that breaks or much stretches a bond of the slab counts as reacted, and is used only where no other was found, or where most clusters react. A cluster is heaped if an atom sits on top of others, or stands over 1.2 Å above one and clearly further from the slab, so an upright one counts. Any other is called flat, and can be tilted, puckered or even three-dimensional. Either may be a saddle. This method missed our own marks against measurements. In r²SCAN+rVV10, dimers' binding on metals had a median error of 47% (0.09 eV; always guessing the measured median gives 34%), too strong in 6 of 14, with the right sign in 10 of 11 changes over 0.1 eV. Lone atoms' binding, nearly all on metals, had a median error of 26% (0.53 eV; always guessing the measured median gives 15%), too strong in 21 of 26, with the right sign in 48 of 62 changes over 0.1 eV. Whether the flat cluster of six is the lower gave the observed wetting in 50 of 59 pairs, and wrongly said 'wets' in 9 and 'does not wet' in 0, while guessing that metals alone are wetted gets 50. No nitride, silica or passivated face was among these. The search can miss a form's lowest cluster, and the slab, its mesh or a sheet's cell can be too small. A search of twice the effort from another seed, on 25 random pairs whose surface mostly stays intact, ended over 0.1 eV lower for 8 of 129 structures and as much higher for 1 (by at most 1.2 eV, or 11% of that one's binding against free atoms). It found 6 forms that the first hadn't, and missed 3. With a denser mesh (and a metal one layer thicker) or a wider sheet, the binding per atom of 12 clusters of four against free atoms moved by at most 0.09 eV (2%). Heaped less flat moved by at most 0.11 eV (10% of its mean size), but for one case whose new search missed the lowest heap, by 2.0 eV."], "members": [{"member": "3 atoms", "r²SCAN+rVV10": 1.19, "RPBE": 0.83, "PBEsol": 1.13}, {"member": "4 atoms", "r²SCAN+rVV10": 1.14, "RPBE": 0.87, "PBEsol": 1.19}, {"member": "5 atoms", "note": "Its own record lists doubts.", "r²SCAN+rVV10": 0.03, "RPBE": -0.13, "PBEsol": 0.03}, {"member": "6 atoms", "note": "Its own record lists doubts.", "r²SCAN+rVV10": 0.08, "RPBE": -0.05, "PBEsol": 0.16}], "agreement": {"margin": 0.05, "all methods": {"on_each_member's_sign": {"agree": 2, "disagree": 0, "too_close_to_tell": 2}, "on_each_pair's_order": {"agree": 4, "disagree": 0, "too_close_to_tell": 2}}, "RPBE against r²SCAN+rVV10": {"on_each_member's_sign": {"agree": 2, "disagree": 0, "too_close_to_tell": 2}, "on_each_pair's_order": {"agree": 4, "disagree": 0, "too_close_to_tell": 2}, "mean_difference": -0.23, "mean_absolute_difference_as_percent_of_the_mean_size": 37.7, "mean_absolute_difference_in_changes_between_members_as_percent_of_their_mean_size": 17.6}, "PBEsol against r²SCAN+rVV10": {"on_each_member's_sign": {"agree": 3, "disagree": 0, "too_close_to_tell": 1}, "on_each_pair's_order": {"agree": 4, "disagree": 0, "too_close_to_tell": 2}, "mean_difference": 0.0175, "mean_absolute_difference_as_percent_of_the_mean_size": 7.8, "mean_absolute_difference_in_changes_between_members_as_percent_of_their_mean_size": 10.4}}}]}